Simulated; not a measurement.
{"formula": "Sr2PbSi3O9", "space_group": "P-1", "property": "Bader charges", "method": {"name": "r²SCAN, with Bader's analysis of the density", "program": "our DFT code", "known_error": "In our tests on over 100 crystals, our DFT code's and VASP's mean charges of an element differed by 0.01 e in the median, and by about 0.3 e at most, in perchlorates, where our DFT code's match a calculation with all the electrons."}, "notes": ["Sites are numbered by element in the order of the structure's list, and are given only where an element's atoms differ by 0.05 e or more.", "A Bader charge is not an oxidation state: in a salt it's usually smaller, and in an alloy it also counts how the atoms share the space.", "Our own script averages the atoms' charges, and gives any maximum of the density on a bond between two like atoms of a non-metal or metalloid to those atoms.", "The values leave out spin–orbit coupling.", "The remaining notes are on the crystal's structure and ground state.", "The gap in r²SCAN is typically 20 to 30% too narrow, by our tests.", "With spin–orbit coupling a gap in r²SCAN is usually too narrow, so it needn't be nearer the real one than the gap without."], "structure": {"cell": {"a": 6.966, "b": 7.024, "c": 9.798, "alpha": 86.15, "beta": 69.85, "gamma": 75.01}, "sites": [["Sr", "2i", 0.239, 0.0747, 0.1566], ["Sr", "2i", 0.2457, 0.7612, 0.497], ["Pb", "2i", 0.4105, 0.5974, 0.8359], ["Si", "2i", 0.1147, 0.616, 0.2143], ["Si", "2i", 0.2348, 0.0493, 0.7871], ["Si", "2i", 0.2519, 0.2659, 0.5164], ["O", "2i", 0.0359, 0.2383, 0.8705], ["O", "2i", 0.0554, 0.4345, 0.63], ["O", "2i", 0.1443, 0.8767, 0.7515], ["O", "2i", 0.164, 0.1319, 0.4389], ["O", "2i", 0.2609, 0.4175, 0.123], ["O", "2i", 0.2685, 0.7334, 0.2421], ["O", "2i", 0.367, 0.1381, 0.6313], ["O", "2i", 0.3788, 0.9624, 0.8859], ["O", "2i", 0.4197, 0.3812, 0.4144]], "relaxed_in": "r²SCAN", "starting_structure": "a guess, made by putting other elements into another crystal's structure, and relaxing or resizing it with learned potentials"}, "values": {"mean_charges_e": {"Sr": 1.67, "Pb": 1.43, "Si": 3.31, "O": -1.63}, "charges_of_unlike_sites_e": {"O1": -1.7, "O2": -1.7, "O3": -1.61, "O4": -1.63, "O5": -1.57, "O6": -1.61, "O7": -1.7, "O8": -1.59, "O9": -1.58}, "mean_basin_volumes_Å3": {"Sr": 16.9, "Pb": 24.9, "Si": 2.8, "O": 16.7}}, "ground_state": {"method": "r²SCAN", "program": "our DFT code", "energy_above_hull_meV_per_atom": 5, "magnetic_order": "none"}, "run_times": {"this_property": ["Our DFT code, r²SCAN single point with Bader charges (30 atoms, 120 k-points): 39 s on 16 vCPUs (Intel Xeon)."]}}